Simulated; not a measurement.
{"formula": "SrRhAtO6", "space_group": "P312", "property": "Bader charges", "method": {"name": "r²SCAN, with Bader's analysis of the density", "program": "our DFT code", "known_error": "In our tests on over 100 crystals, our DFT code's and VASP's mean charges of an element differed by 0.01 e in the median, and by about 0.3 e at most, in perchlorates, where our DFT code's match a calculation with all the electrons."}, "notes": ["A Bader charge is not an oxidation state: in a salt it's usually smaller, and in an alloy it also counts how the atoms share the space.", "Our own script averages the atoms' charges, and gives any maximum of the density on a bond between two like atoms of a non-metal or metalloid to those atoms.", "The values leave out spin–orbit coupling.", "The remaining notes are on the crystal's structure and ground state.", "Nearly all the compounds of At from which the hull is built are copies of like elements' compounds, so a missing competing phase is likelier than usual.", "Spin–orbit coupling, left out unless a result names it, is strong in At. In our r²SCAN tests it raised four astatides' formation energies by 0.2 eV per At atom, lowered KAtF₄'s by as much, and narrowed the astatides' gaps by up to 0.9 eV."], "caution": "The crystal's structure or ground state is in some doubt; see the notes after the results.", "structure": {"cell": {"a": 5.357, "c": 5.374}, "sites": [["Sr", "1a", 0, 0, 0], ["Rh", "1d", "1/3", "2/3", 0.5], ["At", "1f", "2/3", "1/3", 0.5], ["O", "6l", 0.0114, 0.3722, 0.7054]], "relaxed_in": "r²SCAN", "starting_structure": "a guess, made by putting other elements into another crystal's structure, with its cell estimated from like compounds, by learned potentials and a fit to DFT's volumes"}, "values": {"mean_charges_e": {"Sr": 1.71, "Rh": 1.62, "At": 3.0, "O": -1.06}, "mean_basin_volumes_Å3": {"Sr": 17.7, "Rh": 11.0, "At": 13.0, "O": 15.3}}, "ground_state": {"method": "r²SCAN", "program": "our DFT code", "energy_above_hull_meV_per_atom": 16, "magnetic_order": "none"}, "notes_on_the_results": {"notes": ["The remaining notes are on the crystal's structure and ground state.", "In our tests on compounds of Rh, Ir, Pd, Pt or Au with oxygen or a halogen, so narrow a gap in r²SCAN was typically 45 to 65% narrower than HSE06's, which may itself be too wide."]}, "run_times": {"this_property": ["Our DFT code, r²SCAN single point with Bader charges (9 atoms, 7×7×7 k-mesh): 18 s on 4 vCPUs (AMD EPYC)."]}}